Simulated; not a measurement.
{"material": "C2/c Y₂MoO₆(010) on P2₁/c LaTaO₄(100)", "family": "junctions of semiconductors and insulators", "design": {"substrate": "LaTaO4", "film": "Y2MoO6", "fit": 1}, "method": "One abrupt interface between two stoichiometric slabs in vacuum, at 0 K, with the film strained to the substrate. Indices are on the axes of each space group's standard setting. Each crystal was relaxed beforehand in r²SCAN+rVV10 in VASP. The learned potential PET-MAD ranked its faces and endings, and with D3 chose the arrangement, and but for magnetic metals and some other magnets set the film's thinning and inner displacements and each slab's far face, which DFT holds as they are. r²SCAN+rVV10 in our DFT code (PAW, 480 eV, dipole correction) relaxed up to 6 Å on each side of the interface, and the same atoms of each slab alone, for up to three pairs of endings. The values are those of the pair with the highest work of separation less the cost of its two cuts, which is the potential's less what the bare slabs gain in DFT. Band edges are those of the unstrained bulk crystals in HSE06, plus any spin–orbit shift from r²SCAN in VASP, lined up by the atoms' potentials in each slab's middle, and followed to the interface along any field there.", "check_against_measurements": {"summary": "The valence offsets were compared with published measurements on 103 pairs, whatever face was measured, and the conduction offsets on 40, many of them derived from measured gaps. They were 0.91 and 0.93 eV off (root mean square). Half of the valence offsets were within 0.38 eV, but 19 missed by over 1 eV, and the worst by 3.9 eV. Sorted afterwards, those with a face that is said to be made neutral by a partly filled plane, or with a warning of a field, did no better than predicting no change, and those with a gap of over 6 eV were about 1.2 eV off. The work and the dipole are unchecked. About a fifth of the library was added after this comparison: most of its magnets, ordered alloys and semimetals, every crystal of over 24 atoms, and those with Pr, Nd or a noble gas.", "properties": {"valence offset": {"bar": "missed, with a mean error in a change of 0.92 eV, against a bar of 0.35 and 1.76 for predicting no change", "least_change_taken_as_resolved": "0.95 eV"}, "conduction offset": {"bar": "missed, with a mean error in a change of 0.70 eV, against a bar of 0.35 and 1.42 for predicting no change", "least_change_taken_as_resolved": "0.95 eV"}}}, "warnings": ["Only those faces of Y₂MoO₆ that have small cells were tried, so it may have one of lower energy.", "Nothing tests how far the two crystals would react in time, or whether this interface could be grown. Other faces, endings or oxygen contents can give very different values."], "caution": "Some of these results are doubtful; see the notes after them.", "substrate": {"formula": "LaTaO4", "space_group": "P2_1/c", "lattice_lengths_A": [7.617, 5.561, 7.799], "face": "(100)", "cells_in_the_ending": 1, "outer_planes_before_relaxing": "La₂O₂, O₂ at 0.3 Å, Ta₂O₂ at 1.6 Å, O₂ at 2.5 Å", "on_the_relaxed_bare_face": "each element's outermost atom lies at a depth of 0.0 Å for O, 0.6 Å for La and 1.4 Å for Ta", "hse06_gap_eV": 5.0, "r2scan_rvv10_gap_without_spin_orbit_coupling_eV": 3.98, "spin_orbit_coupling_included": true, "bare_ionisation_energy_eV": 7.08, "bare_electron_affinity_eV": 2.08}, "film": {"formula": "Y2MoO6", "space_group": "C2/c", "lattice_lengths_A": [16.307, 10.98, 5.335], "face": "(010)", "cells_in_the_ending": 1, "outer_planes_before_relaxing": "O, O₃ at 0.5 Å, O₂ at 0.8 Å, Y₃ at 1.4 Å (the cut goes through a plane of O₄, and leaves it partly filled, with O)", "on_the_relaxed_bare_face": "each element's outermost atom lies at a depth of 0.0 Å for O, 0.9 Å for Y and 1.2 Å for Mo", "note": "The lattice lengths are the unstrained crystal's, and the bare levels the strained film's.", "hse06_gap_eV": 3.33, "r2scan_rvv10_gap_without_spin_orbit_coupling_eV": 2.3, "spin_orbit_coupling_included": true, "bare_ionisation_energy_eV": 7.79, "bare_electron_affinity_eV": 4.46}, "fit": "1 cell of Y₂MoO₆(010) on 2 of LaTaO₄(100), with [001] along [010], in 86.7 Å² and 288 atoms; the film is strained by +4.4% and +0.5% in the plane and −1.4% along its normal", "values": {"valence_offset_eV": 0.34, "conduction_offset_eV": -1.33, "work_of_separation_J_per_m2": 1.21, "shortest_distance_across_A": 2.27, "interface_dipole_eV": 1.05, "alignment": "straddling (type I), with the lower conduction edge in Y₂MoO₆ and the higher valence edge in Y₂MoO₆"}, "standard_errors": {}, "definitions": {"valence_offset_eV": "The film's valence edge less the substrate's.", "conduction_offset_eV": "The film's conduction edge less the substrate's.", "work_of_separation_J_per_m2": "The energy to part the interface into two relaxed slabs, with the film still strained.", "shortest_distance_across_A": "The shortest distance between an atom of the substrate and one of the film.", "interface_dipole_eV": "How far joining raises the film's levels against the substrate's, from where a common vacuum level puts them."}, "search": ["the learned potential PET-MAD, with D3's dispersion, relaxed 30 placings of 2 pairs of endings, and has a work of separation of 1.33 J/m² for this one", "LaTaO₄ ends, before relaxing and in one cell of its face, in La₂O₂, O₂ at 0.3 Å, Ta₂O₂ at 1.6 Å, O₂ at 2.5 Å", "Y₂MoO₆ ends, before relaxing and in one cell of its face, in O, O₃ at 0.5 Å, O₂ at 0.8 Å, Y₃ at 1.4 Å (the cut goes through a plane of O₄, and leaves it partly filled, with O)"], "other_endings": ["in the same DFT with Y₂MoO₆ ending in O₄, O₂ at 0.4 Å, Y₃ at 1.0 Å, YMo₂ at 1.3 Å, which ranks 0.09 J/m² behind: valence offset +0.30 eV, conduction offset −1.36 eV, dipole +1.27 eV and work of separation 1.09 J/m², with a bare ionisation energy of 8.05 eV for Y₂MoO₆ and O–La nearest across (its joined cell's furthest atom, of O, moved 1.10 Å)"], "bonding": "shortest distance across 2.27 Å (O–La, the film's atom first); contacts within 1.17 times their covalent radii and 0.7 Å of both atoms' shortest: O–La 4.6 per nm² at 2.27–2.54 Å, Y–O 4.6 per nm² at 2.28–2.69 Å", "structure": {"cell_A": [[5.561, 0.0, 0.0], [0.0, 15.598, 0.0], [0.0, 0.0, 57.6]], "symbols": "O O La La O O Ta Ta O O O O O O O O Ta Ta O O La La O O O O La La O O Ta Ta O O O O O O O O Ta Ta O O La La O O O O La La O O Ta Ta O O O O O O O O Ta Ta O O La La O O O O La La O O Ta Ta O O O O O O O O Ta Ta O O La La O O O O La La O O Ta Ta O O O O O O O O Ta Ta O O La La O O O O La La O O Ta Ta O O O O O O O O Ta Ta O O La La O O O O O O O O Y Y Y Y Mo Mo O O O O O O O O O O O O Mo Mo Y Y Y Y O O O O O O O O O O O O Y Y Y Y Mo Mo O O O O O O O O O O O O Mo Mo Y Y Y Y O O O O O O O O O O O O Y Y Y Y Mo Mo O O O O O O O O O O O O Mo Mo Y Y Y Y O O O O O O O O O O O O Y Y Y Y Mo Mo O O O O O O O O O O O O Mo Mo Y Y Y Y O O O O O O", "substrate_atoms": 144, "positions_from_the_learned_potential_A": [[0.04, 1.83, 7.14], [2.74, 5.72, 7.14], [4.11, 3.58, 7.75], [4.24, 7.48, 7.76], [2.84, 1.55, 7.45], [5.5, 5.45, 7.45], [1.31, 1.71, 8.56], [1.47, 5.61, 8.57], [0.97, 7.57, 8.66], [1.81, 3.67, 8.66], [3.23, 6.16, 9.59], [5.11, 2.25, 9.59], [2.34, 1.47, 10.3], [0.44, 5.38, 10.3], [4.64, 0.03, 11.19], [3.71, 3.93, 11.19], [4.27, 5.82, 11.21], [4.07, 1.92, 11.21], [2.84, 6.1, 12.47], [5.51, 2.2, 12.47], [1.51, 4.0, 12.52], [1.27, 0.1, 12.52], [5.47, 5.78, 12.81], [2.87, 1.88, 12.81], [0.09, 0.25, 14.56], [2.69, 4.15, 14.56], [4.05, 2.03, 14.85], [4.29, 5.93, 14.85], [2.73, 7.74, 14.9], [0.06, 3.84, 14.9], [1.3, 0.18, 16.17], [1.48, 4.08, 16.17], [0.92, 6.01, 16.17], [1.86, 2.11, 16.17], [3.25, 4.61, 17.01], [5.09, 0.71, 17.01], [2.31, 7.71, 17.82], [0.47, 3.81, 17.82], [4.64, 6.32, 18.67], [3.7, 2.42, 18.67], [4.26, 4.35, 18.67], [4.08, 0.45, 18.67], [2.84, 4.59, 19.93], [5.51, 0.69, 19.93], [1.51, 2.49, 19.98], [1.27, 6.39, 19.98], [5.47, 4.27, 20.28], [2.87, 0.37, 20.28], [0.09, 6.54, 22.03], [2.69, 2.64, 22.03], [4.05, 0.52, 22.32], [4.29, 4.42, 22.32], [2.73, 6.23, 22.37], [0.06, 2.33, 22.37], [1.29, 6.49, 23.65], [1.48, 2.57, 23.66], [0.93, 4.49, 23.69], [1.85, 0.6, 23.58], [3.14, 3.0, 24.66], [5.1, 6.88, 24.48], [2.36, 6.22, 25.26], [0.4, 2.2, 25.22], [4.5, 4.66, 26.2], [3.74, 0.78, 26.24], [4.27, 2.7, 26.35], [4.14, 6.63, 26.27], [2.86, 2.87, 27.64], [0.2, 6.7, 27.19], [1.54, 0.79, 27.22], [1.39, 4.68, 26.95], [0.08, 2.68, 27.65], [3.0, 6.65, 27.82], [0.04, 9.62, 7.14], [2.74, 13.52, 7.14], [4.11, 11.38, 7.75], [4.24, 15.28, 7.76], [2.84, 9.35, 7.45], [5.5, 13.25, 7.45], [1.31, 9.51, 8.56], [1.47, 13.41, 8.57], [0.97, 15.37, 8.66], [1.81, 11.47, 8.66], [3.23, 13.95, 9.59], [5.11, 10.05, 9.59], [2.34, 9.27, 10.3], [0.44, 13.18, 10.3], [4.64, 7.83, 11.19], [3.71, 11.73, 11.19], [4.27, 13.62, 11.21], [4.07, 9.72, 11.21], [2.84, 13.9, 12.47], [5.51, 10.0, 12.47], [1.51, 11.8, 12.52], [1.27, 7.9, 12.52], [5.47, 13.58, 12.81], [2.87, 9.68, 12.81], [0.09, 8.05, 14.56], [2.69, 11.95, 14.56], [4.05, 9.83, 14.85], [4.29, 13.73, 14.85], [2.73, 15.54, 14.9], [0.06, 11.64, 14.9], [1.3, 7.98, 16.17], [1.48, 11.88, 16.17], [0.92, 13.81, 16.17], [1.86, 9.91, 16.17], [3.25, 12.41, 17.01], [5.09, 8.51, 17.01], [2.31, 15.51, 17.82], [0.47, 11.61, 17.82], [4.64, 14.11, 18.67], [3.7, 10.22, 18.67], [4.26, 12.15, 18.67], [4.08, 8.25, 18.67], [2.84, 12.39, 19.93], [5.51, 8.49, 19.93], [1.51, 10.29, 19.98], [1.27, 14.19, 19.98], [5.47, 12.07, 20.28], [2.87, 8.17, 20.28], [0.09, 14.34, 22.03], [2.69, 10.44, 22.03], [4.05, 8.32, 22.32], [4.29, 12.22, 22.32], [2.73, 14.03, 22.37], [0.06, 10.13, 22.37], [1.28, 14.3, 23.63], [1.5, 10.38, 23.66], [0.96, 12.31, 23.66], [1.82, 8.39, 23.64], [3.24, 10.76, 24.5], [5.06, 14.71, 24.46], [2.29, 14.12, 25.28], [0.51, 10.19, 25.31], [4.51, 12.48, 26.09], [3.85, 8.58, 26.14], [4.24, 10.5, 26.28], [4.11, 14.41, 26.22], [2.71, 10.72, 27.3], [0.13, 14.61, 27.16], [1.5, 8.63, 27.13], [1.28, 12.49, 26.92], [5.38, 10.35, 27.83], [3.0, 14.18, 27.82], [3.92, 12.33, 50.46], [5.02, 9.28, 50.29], [4.12, 4.33, 50.29], [1.65, 1.62, 50.37], [2.2, 6.43, 50.09], [3.76, 15.29, 50.18], [3.66, 10.56, 49.36], [0.53, 7.93, 49.22], [5.16, 13.57, 49.48], [0.14, 2.92, 49.03], [3.22, 5.32, 49.16], [2.59, 0.64, 49.24], [4.39, 6.58, 48.44], [1.51, 14.89, 48.63], [1.86, 4.37, 48.36], [3.95, 1.59, 48.39], [1.91, 9.4, 48.23], [4.93, 11.86, 47.98], [4.53, 4.13, 47.69], [1.44, 1.71, 47.71], [4.52, 9.03, 47.55], [2.24, 12.16, 47.59], [1.75, 7.01, 47.35], [4.5, 14.32, 47.46], [3.08, 8.15, 46.79], [3.48, 13.01, 46.66], [0.58, 10.56, 46.71], [0.19, 5.42, 46.4], [0.65, 0.11, 46.41], [3.16, 2.78, 46.42], [3.88, 6.92, 45.76], [2.54, 14.23, 45.73], [2.4, 9.3, 45.6], [4.12, 11.85, 45.46], [1.73, 4.22, 45.42], [4.68, 1.33, 45.45], [1.92, 1.34, 44.99], [4.52, 4.19, 44.99], [1.31, 11.84, 44.91], [5.13, 9.29, 44.91], [5.37, 14.24, 44.65], [1.06, 6.89, 44.65], [0.44, 2.77, 44.02], [3.44, 0.15, 43.96], [3.0, 5.38, 43.96], [3.22, 10.57, 43.72], [0.66, 12.98, 43.69], [0.21, 8.15, 43.69], [1.91, 14.11, 42.98], [4.52, 7.02, 42.98], [4.85, 12.23, 42.8], [1.59, 8.9, 42.79], [4.51, 1.66, 42.64], [1.93, 3.88, 42.64], [1.93, 11.67, 42.34], [4.51, 9.46, 42.35], [1.58, 1.11, 42.19], [4.85, 4.42, 42.19], [4.52, 14.82, 42.0], [1.92, 6.31, 42.0], [0.21, 0.35, 41.3], [0.66, 5.18, 41.29], [3.22, 2.77, 41.26], [3.0, 13.18, 41.02], [3.44, 7.95, 41.03], [0.44, 10.56, 40.96], [1.07, 14.7, 40.33], [5.37, 6.44, 40.33], [5.13, 1.49, 40.07], [1.31, 4.05, 40.08], [4.52, 11.99, 39.99], [1.92, 9.14, 39.99], [4.7, 9.14, 39.58], [1.74, 11.99, 39.58], [4.09, 4.05, 39.49], [2.35, 1.49, 39.5], [2.59, 6.44, 39.24], [3.85, 14.69, 39.24], [3.22, 10.56, 38.61], [0.66, 7.95, 38.55], [0.22, 13.18, 38.54], [0.44, 2.77, 38.31], [3.44, 5.19, 38.28], [2.99, 0.35, 38.27], [4.7, 6.31, 37.57], [1.74, 14.82, 37.57], [2.07, 4.43, 37.38], [4.37, 1.1, 37.38], [1.73, 9.45, 37.23], [4.71, 11.68, 37.23], [4.71, 3.88, 36.93], [1.73, 1.66, 36.93], [4.36, 8.91, 36.78], [2.07, 12.22, 36.77], [1.74, 7.02, 36.59], [4.7, 14.11, 36.59], [2.99, 8.15, 35.88], [3.45, 12.98, 35.88], [0.44, 10.57, 35.85], [0.22, 5.38, 35.61], [0.66, 0.15, 35.61], [3.22, 2.77, 35.55], [3.85, 6.9, 34.92], [2.59, 14.24, 34.92], [2.35, 9.29, 34.66], [4.09, 11.84, 34.66], [1.73, 4.18, 34.6], [4.69, 1.34, 34.58], [1.89, 1.32, 34.12], [4.51, 4.22, 34.13], [1.37, 11.84, 34.03], [5.11, 9.31, 33.93], [5.37, 14.19, 33.81], [1.08, 6.95, 33.88], [0.4, 2.77, 33.18], [3.43, 0.06, 33.24], [2.97, 5.45, 33.23], [3.3, 10.58, 32.82], [0.72, 12.99, 32.83], [0.28, 8.14, 32.82], [1.78, 14.34, 32.08], [4.56, 6.97, 32.18], [5.04, 12.09, 31.93], [1.59, 9.13, 32.03], [4.22, 1.66, 31.86], [1.78, 4.13, 31.89], [2.14, 11.87, 31.48], [4.5, 9.4, 31.22], [1.11, 1.73, 31.18], [4.69, 4.31, 31.2], [4.5, 14.73, 31.17], [1.71, 6.6, 31.34], [5.33, 0.59, 30.5], [0.54, 5.33, 30.62], [2.93, 2.91, 30.44], [2.54, 13.66, 30.04], [3.33, 7.79, 30.23], [0.64, 10.6, 30.17], [1.13, 15.46, 29.52], [5.17, 6.47, 29.68], [4.2, 1.2, 29.32], [1.49, 4.48, 29.37], [1.86, 9.0, 29.32], [1.04, 12.49, 29.15]], "relaxed_positions_A": [[0.04, 1.83, 7.14], [2.74, 5.72, 7.14], [4.11, 3.58, 7.75], [4.24, 7.48, 7.76], [2.84, 1.55, 7.45], [5.5, 5.45, 7.45], [1.31, 1.71, 8.56], [1.47, 5.61, 8.57], [0.97, 7.57, 8.66], [1.81, 3.67, 8.66], [3.23, 6.16, 9.59], [5.11, 2.25, 9.59], [2.34, 1.47, 10.3], [0.44, 5.38, 10.3], [4.64, 0.03, 11.19], [3.71, 3.93, 11.19], [4.27, 5.82, 11.21], [4.07, 1.92, 11.21], [2.84, 6.1, 12.47], [5.51, 2.2, 12.47], [1.51, 4.0, 12.52], [1.27, 0.1, 12.52], [5.47, 5.78, 12.81], [2.87, 1.88, 12.81], [0.09, 0.25, 14.56], [2.69, 4.15, 14.56], [4.05, 2.03, 14.85], [4.29, 5.93, 14.85], [2.73, 7.74, 14.9], [0.06, 3.84, 14.9], [1.3, 0.18, 16.17], [1.48, 4.08, 16.17], [0.92, 6.01, 16.17], [1.86, 2.11, 16.17], [3.25, 4.61, 17.01], [5.09, 0.71, 17.01], [2.31, 7.71, 17.82], [0.47, 3.81, 17.82], [4.64, 6.32, 18.67], [3.7, 2.42, 18.67], [4.26, 4.35, 18.67], [4.08, 0.45, 18.67], [2.84, 4.59, 19.93], [5.51, 0.69, 19.93], [1.51, 2.49, 19.98], [1.27, 6.39, 19.98], [5.47, 4.27, 20.28], [2.87, 0.37, 20.28], [0.09, 6.54, 22.03], [2.69, 2.64, 22.03], [4.05, 0.52, 22.32], [4.29, 4.42, 22.32], [2.73, 6.23, 22.37], [0.06, 2.33, 22.37], [1.29, 6.48, 23.63], [1.48, 2.56, 23.65], [0.93, 4.49, 23.72], [1.84, 0.6, 23.62], [3.12, 2.98, 24.69], [5.09, 6.86, 24.49], [2.36, 6.23, 25.27], [0.39, 2.22, 25.23], [4.49, 4.64, 26.21], [3.75, 0.77, 26.24], [4.27, 2.67, 26.36], [4.14, 6.6, 26.27], [2.86, 2.85, 27.67], [0.22, 6.67, 27.18], [1.53, 0.77, 27.16], [1.39, 4.64, 26.88], [0.09, 2.65, 27.66], [3.02, 6.65, 27.85], [0.04, 9.62, 7.14], [2.74, 13.52, 7.14], [4.11, 11.38, 7.75], [4.24, 15.28, 7.76], [2.84, 9.35, 7.45], [5.5, 13.25, 7.45], [1.31, 9.51, 8.56], [1.47, 13.41, 8.57], [0.97, 15.37, 8.66], [1.81, 11.47, 8.66], [3.23, 13.95, 9.59], [5.11, 10.05, 9.59], [2.34, 9.27, 10.3], [0.44, 13.18, 10.3], [4.64, 7.83, 11.19], [3.71, 11.73, 11.19], [4.27, 13.62, 11.21], [4.07, 9.72, 11.21], [2.84, 13.9, 12.47], [5.51, 10.0, 12.47], [1.51, 11.8, 12.52], [1.27, 7.9, 12.52], [5.47, 13.58, 12.81], [2.87, 9.68, 12.81], [0.09, 8.05, 14.56], [2.69, 11.95, 14.56], [4.05, 9.83, 14.85], [4.29, 13.73, 14.85], [2.73, 15.54, 14.9], [0.06, 11.64, 14.9], [1.3, 7.98, 16.17], [1.48, 11.88, 16.17], [0.92, 13.81, 16.17], [1.86, 9.91, 16.17], [3.25, 12.41, 17.01], [5.09, 8.51, 17.01], [2.31, 15.51, 17.82], [0.47, 11.61, 17.82], [4.64, 14.11, 18.67], [3.7, 10.22, 18.67], [4.26, 12.15, 18.67], [4.08, 8.25, 18.67], [2.84, 12.39, 19.93], [5.51, 8.49, 19.93], [1.51, 10.29, 19.98], [1.27, 14.19, 19.98], [5.47, 12.07, 20.28], [2.87, 8.17, 20.28], [0.09, 14.34, 22.03], [2.69, 10.44, 22.03], [4.05, 8.32, 22.32], [4.29, 12.22, 22.32], [2.73, 14.03, 22.37], [0.06, 10.13, 22.37], [1.28, 14.29, 23.61], [1.5, 10.37, 23.64], [0.97, 12.31, 23.69], [1.81, 8.39, 23.67], [3.26, 10.74, 24.5], [5.05, 14.69, 24.46], [2.28, 14.13, 25.29], [0.53, 10.19, 25.33], [4.5, 12.46, 26.09], [3.85, 8.56, 26.13], [4.24, 10.48, 26.27], [4.11, 14.38, 26.2], [2.72, 10.71, 27.3], [0.13, 14.58, 27.15], [1.51, 8.61, 27.1], [1.28, 12.46, 26.88], [5.38, 10.32, 27.84], [3.0, 14.16, 27.82], [3.91, 12.32, 50.41], [5.02, 9.28, 50.24], [4.11, 4.33, 50.24], [1.65, 1.62, 50.31], [2.19, 6.42, 50.04], [3.75, 15.28, 50.13], [3.66, 10.56, 49.31], [0.52, 7.93, 49.17], [5.15, 13.56, 49.43], [0.14, 2.91, 48.98], [3.22, 5.32, 49.11], [2.58, 0.64, 49.19], [4.38, 6.57, 48.39], [1.51, 14.88, 48.58], [1.85, 4.36, 48.31], [3.94, 1.58, 48.34], [1.9, 9.4, 48.18], [4.92, 11.85, 47.93], [4.52, 4.12, 47.64], [1.43, 1.7, 47.66], [4.52, 9.03, 47.49], [2.23, 12.15, 47.54], [1.74, 7.01, 47.3], [4.5, 14.31, 47.41], [3.07, 8.14, 46.74], [3.47, 13.0, 46.61], [0.57, 10.56, 46.66], [0.18, 5.42, 46.35], [0.64, 0.1, 46.35], [3.16, 2.77, 46.37], [3.87, 6.91, 45.71], [2.54, 14.23, 45.68], [2.39, 9.29, 45.55], [4.11, 11.85, 45.41], [1.72, 4.21, 45.37], [4.67, 1.32, 45.4], [1.91, 1.33, 44.94], [4.52, 4.19, 44.94], [1.3, 11.84, 44.86], [5.12, 9.28, 44.86], [5.36, 14.23, 44.6], [1.06, 6.89, 44.6], [0.43, 2.76, 43.97], [3.43, 0.14, 43.91], [2.99, 5.38, 43.91], [3.21, 10.56, 43.67], [0.66, 12.98, 43.64], [0.2, 8.14, 43.64], [1.91, 14.1, 42.93], [4.51, 7.02, 42.93], [4.84, 12.22, 42.74], [1.58, 8.9, 42.74], [4.5, 1.65, 42.59], [1.92, 3.87, 42.59], [1.92, 11.67, 42.29], [4.5, 9.45, 42.3], [1.57, 1.11, 42.14], [4.85, 4.42, 42.14], [4.51, 14.82, 41.95], [1.91, 6.3, 41.95], [0.2, 0.34, 41.25], [0.66, 5.18, 41.24], [3.21, 2.76, 41.21], [3.0, 13.17, 40.97], [3.43, 7.95, 40.98], [0.44, 10.56, 40.91], [1.06, 14.69, 40.28], [5.36, 6.43, 40.28], [5.12, 1.48, 40.02], [1.3, 4.04, 40.02], [4.52, 11.99, 39.94], [1.91, 9.13, 39.94], [4.69, 9.13, 39.53], [1.73, 11.98, 39.53], [4.08, 4.04, 39.44], [2.34, 1.48, 39.44], [2.58, 6.43, 39.19], [3.84, 14.69, 39.19], [3.21, 10.56, 38.55], [0.65, 7.94, 38.5], [0.21, 13.17, 38.49], [0.43, 2.76, 38.26], [3.44, 5.18, 38.23], [2.98, 0.34, 38.22], [4.69, 6.3, 37.52], [1.73, 14.81, 37.52], [2.06, 4.42, 37.33], [4.36, 1.1, 37.33], [1.72, 9.45, 37.18], [4.7, 11.67, 37.18], [4.7, 3.87, 36.88], [1.72, 1.65, 36.88], [4.35, 8.91, 36.73], [2.07, 12.22, 36.72], [1.73, 7.02, 36.54], [4.69, 14.1, 36.54], [2.98, 8.14, 35.83], [3.44, 12.98, 35.83], [0.43, 10.56, 35.8], [0.21, 5.38, 35.56], [0.65, 0.15, 35.56], [3.22, 2.76, 35.5], [3.84, 6.89, 34.87], [2.58, 14.23, 34.87], [2.34, 9.28, 34.61], [4.09, 11.84, 34.61], [1.72, 4.18, 34.56], [4.69, 1.33, 34.55], [1.89, 1.32, 34.08], [4.5, 4.21, 34.1], [1.36, 11.83, 34.01], [5.1, 9.31, 33.92], [5.37, 14.18, 33.78], [1.05, 6.95, 33.84], [0.39, 2.77, 33.12], [3.43, 0.07, 33.18], [2.96, 5.44, 33.16], [3.3, 10.57, 32.74], [0.73, 12.98, 32.79], [0.26, 8.14, 32.78], [1.79, 14.33, 32.07], [4.54, 6.97, 32.16], [5.04, 12.08, 31.89], [1.56, 9.13, 32.0], [4.21, 1.67, 31.83], [1.78, 4.11, 31.85], [2.13, 11.88, 31.47], [4.51, 9.38, 31.22], [1.1, 1.72, 31.14], [4.68, 4.32, 31.16], [4.5, 14.73, 31.17], [1.74, 6.58, 31.32], [5.32, 0.58, 30.46], [0.55, 5.32, 30.59], [2.92, 2.89, 30.35], [2.53, 13.68, 29.99], [3.32, 7.75, 30.17], [0.63, 10.58, 30.11], [1.1, 15.45, 29.48], [5.22, 6.51, 29.67], [4.16, 1.16, 29.3], [1.47, 4.48, 29.33], [1.88, 9.0, 29.31], [1.03, 12.49, 29.14]], "largest_force_eV_per_A": 0.057}, "notes_on_the_results": {"warnings": ["In the slab of Y₂MoO₆, the elements' potentials have shifted from the bulk's by amounts that differ by 0.31 eV, and their mean places its edges.", "Y₂MoO₆'s bare levels, and so the dipole, are those of its partly filled plane, and may be far from a real surface's. So may the line-up, where the crystals hardly bond."]}, "run_times": ["structure search with the learned potential PET-MAD and D3 (288 atoms): 1,419 s on 16 vCPUs (AMD EPYC).", "r²SCAN+rVV10 potentials and edges of a bulk crystal in our DFT code, 2 runs (24 to 36 atoms): 8 to 29 s each on 16 vCPUs (AMD EPYC, Intel Xeon).", "HSE06 band edges of a bulk crystal in our DFT code, 2 runs (24 to 36 atoms): 14 s each on 60 vCPUs (AMD EPYC).", "r²SCAN+rVV10 relaxation of a slab in our DFT code, 2 runs (288 atoms): 781 to 891 s each on 60 vCPUs (AMD EPYC).", "r²SCAN+rVV10 single point of a slab in our DFT code, 2 runs (288 atoms): 245 to 304 s each on 60 vCPUs (Intel Xeon).", "r²SCAN+rVV10 relaxation of a slab in our DFT code, 3 runs (144 atoms): 149 to 233 s each on 16 vCPUs (AMD EPYC).", "r²SCAN+rVV10 single point of a slab in our DFT code, 3 runs (144 atoms): 84 to 126 s each on 16 vCPUs (AMD EPYC, Intel Xeon)."]}